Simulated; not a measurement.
{"film": "amorphous In–Ga–Zn oxide (In:Ga:Zn = 5:1:6)", "defect": "an added N₂ molecule", "series": "N₂ molecules in amorphous In–Ga–Zn oxide (In:Ga:Zn = 5:1:6), from site to site", "method": "Plane-wave PAW DFT in our DFT code, at the one k-point (¼, ¼, ¼) and at the film's own fixed lattice. r²SCAN found the structures, with the middle of a smooth cutoff at 330 eV in the searches and then at 540 eV. HSE06, DD-PBE0 and HISS are single points at those structures, at 510 eV. DD-PBE0 has 1/ε∞ = 0.256 of exact exchange, by the film's calculated ε∞, and HISS is a double range-separated hybrid. An even number of electrons was relaxed without spin, and then tested for a lower magnetic state in r²SCAN, but not in the hybrids. \"HSE06, relaxed\" is no single point, but has each structure converged again in HSE06. At each charge DFT relaxed starting structures about the site. Where a first round of those gave a form of the wanted sort, with an even number of electrons, a learned potential proposed more. The lowest form of that sort was taken, which needn't be the lowest in the cell. Where hops were searched, it then settled, step by step, into any lower minimum that it reaches with its charge kept, either over less than 0.2 eV or, if that minimum is no hop away, by a way no higher than its lowest hop. The film wasn't annealed about it. Only whole, neutral N₂ was searched. The first starts lay within about 3.5 Å of the chosen O, and were followed wherever they relaxed to. No dispersion correction was added, which would lower a molecule's energy in the film. Its turning and rattling are treated as harmonic vibrations, which is crude in a wide void. A hop moves the defect by over 1.5 Å, or changes which anions are bonded to each other. It keeps its charge all the way, and in r²SCAN has a barrier back of at least 0.15 eV. Ways on which the charge leaves for a band weren't aimed at, and don't count. A hop may only cross the void that it's in, and leaving that can take several times as much, so the lowest doesn't show how mobile it is. It starts beside its cell's widest void, so the barriers to leaving that are probably higher than those between narrower places. A hop's barrier is r²SCAN's highest saddle over the start, with no zero-point energy or correction for images. Where it has several, those within 0.1 eV of that one were tested too, and some lower ones, as where its prefactor is large. Its rate adds the waiting time over any of them that lengthens the wait by a quarter or more in some method. An untested one may still be the slowest. A rate is along that one way, and counts no time in any minimum but the start. A hop's end may fall further. A single hop may be undone, so these aren't the activation energies of diffusion. Climbing-image nudged elastic bands (NEBs) ran towards the likeliest neighbouring minima. A saddle was sought at each hump, and any that converged was relaxed down both sides, until saddles, or NEBs with no hump, joined the two ends, or a few rounds had run. The lowest hops found are given, with each sort of end in turn. Rates are from harmonic transition-state theory with quantum modes and no thermal expansion, times Skodje and Truhlar's tunnelling factor for a parabolic barrier. A prefactor is one saddle's rate divided by exp(−barrier/kT), so it includes the zero-point energy, which the barrier leaves out. Every method's rate has r²SCAN's prefactor, in which any other mode within 15 cm⁻¹ of zero counts as 15. The modes are the whole cell's, at the lower cutoff. Structures and charges are r²SCAN's. A way that was still unjoined after a few rounds of NEBs was dropped, unless those put it under every joined hop, in which case more were run. In, Ga and Zn count as bonded to O, F or N within 2.65, 2.35 and 2.5 Å, and to Cl within 0.35 more. Two anions are bonded within 2.1 Å, or 2.3 with Cl. A metal's count of O leaves out an added O₂. Its bond to O is broken or made if it passes that length by 0.15 Å on both sides.", "film's_making": "The film is modelled by 7 cubic, periodic and stoichiometric cells of 162 atoms, with no surface and no hydrogen of their own. A learned potential cooled each from a melt, at 10 K/ps from 1,900 to 700 K, at no pressure. 1 more of this film's cells was dropped for beginning to crystallise. r²SCAN relaxed the cells to zero pressure, though a cube keeps a shear stress of about 1 GPa, and aged them: it put a vacancy (neutral, and +2) or a proton at each O, or a hydride beside each metal atom, relaxed, undid that and relaxed again, and kept any form that was over 0.04 eV lower with no O–O or metal–metal bond. A wider search can still find lower ones. A sputtered or ALD film isn't made so, and its structure may differ.", "known_errors": "At 14 sites of seven such defects in two compositions, r²SCAN's search was repeated with about twice the starts and paths. Two, of F and Cl in an O's place, found lower starts and hadn't ended. Of the others' 14 lowest barriers, eight stayed within 0.05 eV, and six fell, by 3 to 23%, so a lower hop is often missed. Converged again in cells four times as large, in r²SCAN at the lower cutoff, 13 barriers moved by 0.06 eV (root mean square; 4% of their mean), and one of them by about 20%. Another, which moves 26 atoms, didn't converge there. At the same structures, 94 r²SCAN barriers, none of them O₂'s, differed in VASP by 0.05 eV (root mean square; 4% of their mean), and the oxide ion's by 9%. Against the RPA at the same structures, 131 barriers of F, Cl, N₂ and the oxide ion differed by 8% in r²SCAN, 4% in HSE06, 5% in DD-PBE0 and 14% in HISS (root mean squares, over their mean of 1.3 eV). These defects' prefactors weren't tested, and nor was the harmonic approximation.", "lab_check": "We know of no measured barrier or rate that is surely this defect's, so these values are unchecked.", "cell": {"atoms": "In30 Ga6 Zn36 O90", "side_Å": 12.78, "film's_density_g/cm³": 6.14}, "site": "cell 5, site 151, an O that was chosen beside its cell's widest void", "charges": [{"charge": "0", "start": {"it_is": "an N₂ molecule", "bonds": ["N–N at 1.096 Å"], "its_anions": [{"atom": "N", "its_metals_(and_how_many_O_each_has)": "Zn at 2.49 Å (3 O)", "Bader_charge_e": -0.1}, {"atom": "N", "its_metals_(and_how_many_O_each_has)": "none", "Bader_charge_e": 0.02}]}, "search": "12 relaxations at neighbouring places, 9 NEBs and 9 saddles, some of which may be the same", "hops": [{"hop": "N₂ moves to another place", "its_move_Å": 4.14, "saddles_on_the_way": 4, "at_the_highest": "a rearrangement on the way", "film's_change": {"furthest_move": "N by 4.43 Å", "move_over_0.5_Å": "2 N, 1 Zn and 4 O", "bonds_broken": "1 Ga–O and 1 Zn–O", "bonds_made": "3 Zn–O"}, "saddle": {"its_unstable_mode_moves_most": "O", "bonds": ["N–N at 1.099 Å"], "its_anions": [{"atom": "N", "its_metals_(and_how_many_O_each_has)": "Zn at 2.34 Å (3 O)", "Bader_charge_e": -0.07}, {"atom": "N", "its_metals_(and_how_many_O_each_has)": "Zn at 2.43 Å (4 O)", "Bader_charge_e": -0.06}], "moving_O's_metals": "Zn at 1.90 Å (4 O), Zn at 1.94 Å (5 O), In at 2.11 Å (6 O)", "atoms_within_3.5_Å_of_the_moving_O_xyz": "O 0.00 0.00 0.00; Zn -0.30 1.74 0.71; Zn 1.29 -1.18 0.84; In -1.37 0.17 -1.59; N -1.77 -1.85 0.14; In 2.04 1.09 -1.61; O 1.61 2.33 0.05; O -2.01 1.97 -0.49; O 2.85 -0.34 -0.22; O 0.35 0.80 -2.77; O -0.06 -2.07 2.27; N -1.34 -2.80 -0.18; O -0.90 -1.75 -2.53; Zn 0.65 -2.79 -1.58; O 1.54 -3.05 0.19; Zn -1.91 -1.45 2.44; O 2.36 -0.61 2.49", "imaginary_wavenumber_cm⁻¹": 34}, "end": {"it_is": "an N₂ molecule", "bonds": ["N–N at 1.098 Å"], "its_anions": [{"atom": "N", "its_metals_(and_how_many_O_each_has)": "Zn at 2.43 Å (4 O)", "Bader_charge_e": -0.05}, {"atom": "N", "its_metals_(and_how_many_O_each_has)": "In at 2.53 Å (5 O)", "Bader_charge_e": -0.12}]}, "end_over_the_start_eV": {"r²SCAN": 1.35, "HSE06": 1.42, "DD-PBE0": 1.41, "HISS": 1.42, "HSE06, relaxed": 1.41}, "barrier_eV": {"r²SCAN": 1.74, "HSE06": 1.78, "DD-PBE0": 1.76, "HISS": 1.73, "HSE06, relaxed": 1.77}, "barrier's_range_across_methods": {"eV": 0.05, "percent_of_their_mean": 3}, "repeats": [{"method": "r²SCAN in VASP 6.6.1, with its usual PAW potentials (In_d, Ga_d, Zn, O and N), at 600 eV and at the same k-point and structures. Where a filled level lies within 0.5 eV of the conduction edge, the lower of a singlet and a triplet is taken. A charged cell's PBEsol start warns of BRMIX, as it begins from neutral atoms.", "barrier_eV": 1.81}], "zero-point_change_eV": 0.02, "other_saddles_that_slow_it": [{"over_r²SCAN's_highest_eV": {"r²SCAN": -0.02, "HSE06": -0.03, "DD-PBE0": -0.03, "HISS": 0.03}, "imaginary_wavenumber_cm⁻¹": 62, "zero-point_change_eV": -0.01, "prefactor_THz": {"100 °C": 48.0, "250 °C": 52.0, "400 °C": 53.0}}], "rates": {"100 °C": {"prefactor_THz": 6.4, "log10_of_the_rate_per_second": {"r²SCAN": -10.7, "HSE06": -11.2, "DD-PBE0": -11.0, "HISS": -10.7, "HSE06, relaxed": -11.1}, "range_in_decades": 0.5}, "250 °C": {"prefactor_THz": 7.5, "log10_of_the_rate_per_second": {"r²SCAN": -3.9, "HSE06": -4.3, "DD-PBE0": -4.1, "HISS": -3.9, "HSE06, relaxed": -4.2}, "range_in_decades": 0.4}, "400 °C": {"prefactor_THz": 8.0, "log10_of_the_rate_per_second": {"r²SCAN": -0.2, "HSE06": -0.4, "DD-PBE0": -0.3, "HISS": -0.2, "HSE06, relaxed": -0.4}, "range_in_decades": 0.3}}, "notes": ["Its rates count the other saddle given too, while the barrier and the prefactor beside them are those of r²SCAN's highest alone. A height over it is from single points at both saddles, as the search left them, with spin tested only at a narrow gap. Relaxed HSE06 takes HSE06's."]}], "barriers_of_the_other_hops_that_were_found,_in_r²SCAN_at_the_lower_cutoff_eV": [2.87, 2.94, 3.03, 3.59]}], "note_on_the_runs": "A run of rough relaxations has up to four, with the time of all and the steps of the longest.", "run_times": ["rough r²SCAN relaxations of a search, in our DFT code, 3 runs (164 atoms): 1,254 to 1,778 s each on 4 vCPUs (Intel Xeon).", "rough r²SCAN bands, with their saddles and descents, in our DFT code, 9 runs (164 atoms): 590 to 5,068 s each on 4 vCPUs (AMD EPYC, AMD EPYC 9755, Intel Xeon).", "r²SCAN saddle search and single point, in our DFT code (164 atoms): 479 s on 8 vCPUs (AMD EPYC 9755).", "single points in HSE06, DD-PBE0, HISS, with the search for lower states, in our DFT code, 2 runs (164 atoms): 39 to 49 s each on one H100.", "HSE06 saddle search and single point, in our DFT code (164 atoms): 40 s on one H100.", "r²SCAN relaxation and single point, in our DFT code (164 atoms): 253 s on 8 vCPUs (AMD EPYC 9755).", "HSE06 relaxation and single point, in our DFT code (164 atoms): 22 s on one H100.", "the whole cell's rough r²SCAN force constants, by finite differences, in our DFT code, 3 runs (164 atoms): 184 to 197 s each on one H100.", "single points in r²SCAN, HSE06, DD-PBE0, HISS, with the search for lower states, in our DFT code, 2 runs (164 atoms): 49 to 65 s each on one H100."]}